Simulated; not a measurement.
{"formula": "Cs4WF10", "space_group": "I4", "property": "effective masses", "method": {"name": "r²SCAN without spin–orbit coupling or phonons, as the bare bands' conductivity masses, averaged over each edge's carriers at 300 K", "program": "The DFT code and BoltzTraP2 26.3.1"}, "notes": ["A carrier's mass is the harmonic mean over directions.", "The distance to the next band is the least at one k-point, among the states within 0.1 eV of the edge.", "A density-of-states mass gives the effective density of states at 300 K, and can lie under the conductivity mass where a band isn't parabolic.", "Spin–orbit coupling on its heavy atoms can change the masses markedly.", "Values are capped at 50 mₑ. A heavier mass is only rough, and the interpolation's noise can make it far too light.", "Coordinates of k are in the reciprocal axes of the conventional cell.", "The remaining notes are on the crystal's structure and ground state.", "The gap of a halide in r²SCAN is typically 25 to 35% too narrow, by our tests."], "caution": "Some of these results are doubtful; see the notes after them.", "structure": {"cell": {"a": 10.073, "c": 6.849}, "sites": [["Cs", "8c", 0.1223, 0.3213, 0], ["W", "2a", 0, 0, 0.4252], ["F", "4b", 0, 0.5, 0.2489], ["F", "8c", 0.0666, 0.8524, 0.2684], ["F", "8c", 0.0578, 0.1522, 0.5767]], "relaxed_in": "r²SCAN", "starting_structure": "a guess, made by putting other elements into another crystal's structure, and relaxing or resizing it with learned potentials"}, "values": {"electron_mass_mₑ": "over 50", "electron_masses_by_direction_mₑ": {"in the ab plane": "over 50", "along c": "over 50"}, "electron_density_of_states_mass_mₑ": 24, "effective_density_of_conduction_states_at_300_K_per_cm3": 2.9e+21, "conduction_bottom_at": "zone-boundary point k = (1, 0, 0)", "distance_to_the_next_conduction_band_eV": 2.31, "hole_mass_mₑ": "over 50", "hole_masses_by_direction_mₑ": {"in the ab plane": "over 50", "along c": 36}, "hole_density_of_states_mass_mₑ": 29, "effective_density_of_valence_states_at_300_K_per_cm3": 4e+21, "valence_top_at": "Γ", "distance_to_the_next_valence_band_eV": 0.0}, "ground_state": {"method": "r²SCAN", "program": "dft", "energy_above_hull_meV_per_atom": 0, "magnetic_order": "none"}, "notes_on_the_results": {"notes": ["Electrons, whose edge lies at the zone-boundary point k = (1, 0, 0): 220 mₑ in the ab plane and 450 along c, with a harmonic mean of 260. Their density-of-states mass, with all bands and valleys, is 23.8 mₑ. At the edge's own wavevector, the next band lies 2.34 eV higher. Among the states within 0.1 eV of the edge, that vertical distance falls to about 2.31 eV.", "Holes, whose edge lies at Γ: 440 mₑ in the ab plane and 35.9 along c, with a harmonic mean of 93. Their density-of-states mass, with all bands and valleys, is 29.3 mₑ. At the edge's own wavevector, the next band lies 0.07 eV lower. Among the states within 0.1 eV of the edge, that vertical distance falls to zero.", "The remaining notes are on the crystal's structure and ground state.", "The crystal's relaxation moved far from the starting structure."], "on_the_method": {"known_error": "We have no test on bands as narrow as its electrons' and holes', whose masses depend strongly on the functional, and whose real carriers often hop as small polarons."}}, "run_times": {"this_property": ["r²SCAN single point with band energies (15 atoms, 32 k-points, bands at 28 k-points): 37 s on 4 vCPUs (Intel Xeon).", "r²SCAN single point with band energies, 3 runs (15 atoms, 32 k-points): from 11 s (bands at 61 k-points) to 44 s (bands at 320 k-points) on 16 vCPUs, summing to 84 s.", "BoltzTraP2, band interpolation and Boltzmann transport (15 atoms, 7 bands, 49 irreducible k-points): 4 s on 4 vCPUs (AMD EPYC).", "Together these used 25 vCPU-minutes."]}}